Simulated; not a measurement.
{"formula": "RbCuAu2S2", "space_group": "C2/m", "property": "orbital make-up of the electronic states", "method": {"name": "r²SCAN+rVV10, with Löwdin's projections of the states", "program": "our DFT code", "known_error": "In our tests on 61 crystals, our DFT code and VASP agreed within 0.05 eV on a centre and 1 point on a share nine times in ten, but another choice of orbitals often changes a share by 10 to 60% of itself, and typically moves a centre by 0.1 eV, or by 0.3 for an early metal's d and 0.7 for a metal's p."}, "notes": ["Our DFT code projects the states on free atoms' orbitals, made orthogonal by Löwdin's method, and our own script averages over energy, so counts and shares are approximate.", "A shell's centre is the mean energy of the middle 80% of its filled states, over all its element's atoms, and its marks are the means around their 10% and 90% points. Its count includes its share of the bonds, so a formally empty shell has one too.", "Energies are from the valence-band top, and states are counted down to −12 eV, or −17 for Rb 4p and S 3p. A shell may have gaps between its marks, so its centre is a mean and needn't be a level. Weight in a distant band can pull a mark far out, and the centre too.", "The shares of the highest filled and the lowest empty state are means over any states that are degenerate with them. Those within 0.3 eV can differ, since a flatter band nearby can outweigh that state.", "These states are calculated without spin–orbit coupling, which would split Au 5d and Rb 4p.", "The remaining notes are on the crystal's structure and ground state.", "r²SCAN+rVV10 puts Cu's and Ag's filled d levels too high, so such a compound's gap is typically 0.6 to 1.1 eV too narrow, and can close."], "caution": "Some of these results are doubtful; see the notes after them.", "values": {"filled_shells": {"Rb 4p": {"electrons_per_atom": 6.0, "centre_eV": -11.4, "lower_mark_eV": -11.5, "upper_mark_eV": -11.3}, "Cu 3d": {"electrons_per_atom": 9.7, "centre_eV": -2.34, "lower_mark_eV": -4.1, "upper_mark_eV": -1.3}, "Au 5d": {"electrons_per_atom": 9.6, "centre_eV": -4.1, "lower_mark_eV": -6.0, "upper_mark_eV": -2.4}, "S 3p": {"electrons_per_atom": 4.8, "centre_eV": -3.85, "lower_mark_eV": -6.5, "upper_mark_eV": -1.3}}, "shares_within_0.3_eV_of_the_valence_band_top_percent": {"S 3p": 37, "Cu 3d": 32, "Au 5d": 19, "the rest": 12}, "shares_within_0.3_eV_of_the_conduction_band_bottom_percent": {"S 3p": 6, "Au 5d": 1, "Cu 3d": 1, "the rest": 91}, "shares_of_the_highest_filled_state_percent": {"S 3p": 40, "Cu 3d": 32, "Au 5d": 19, "the rest": 9}, "shares_of_the_lowest_empty_state_percent": {"S 3p": 3, "Cu 3d": 2, "the rest": 95}}, "structure": {"cell": {"a": 9.322, "b": 6.077, "c": 5.347, "beta": 90.24}, "sites": [["Rb", "2a", 0, 0, 0], ["Cu", "2d", 0, 0.5, 0.5], ["Au", "4f", 0.25, 0.25, 0.5], ["S", "4i", 0.3414, 0, 0.794]], "relaxed_in": "r²SCAN+rVV10", "starting_structure": "a guess, made by putting other elements into another crystal's structure, and relaxing or resizing it with learned potentials"}, "ground_state": {"method": "r²SCAN+rVV10", "program": "our DFT code", "energy_above_hull_meV_per_atom": 17, "magnetic_order": "none"}, "notes_on_the_results": {"notes": ["The highest energy at which Rb 4p holds most of the states is −11.30 eV, and the next band begins 4.35 eV above that.", "The rest of the states lies in shells that aren't named, such as most elements' outer s, or in no orbital, as between the atoms. At the conduction-band bottom it is so large that the named shells are a poor description. Most metals' empty p shells aren't projected on, so their neighbours' counts and shares take in part of that weight."]}, "run_times": {"this_property": ["Our DFT code, r²SCAN+rVV10 single point with density of states (6 atoms, 5×5×5 k-mesh, 11×11×11 k-mesh for the density of states): 13 s on 16 vCPUs (AMD EPYC)."]}}